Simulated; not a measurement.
{"film": "amorphous In–Ga–Zn oxide (In:Ga:Zn = 2:1:3)", "defect": "one F in place of an O", "series": "F atoms in place of O in amorphous In–Ga–Zn oxide (In:Ga:Zn = 2:1:3), from site to site", "method": "Plane-wave PAW DFT in our DFT code, at the one k-point (¼, ¼, ¼) and at the film's own fixed lattice. r²SCAN found the structures, with the middle of a smooth cutoff at 330 eV in the searches and then at 540 eV. HSE06, DD-PBE0 and HISS are single points at those structures, at 510 eV. DD-PBE0 has 1/ε∞ = 0.26 of exact exchange, by the film's calculated ε∞, and HISS is a double range-separated hybrid. An even number of electrons was relaxed without spin, and then tested for a lower magnetic state in r²SCAN, but not in the hybrids. \"HSE06, relaxed\" is no single point, but has each structure converged again in HSE06. At each charge DFT relaxed starting structures about the site. Where a first round of those gave a form of the wanted sort, with an even number of electrons, a learned potential proposed more. The lowest form of that sort was taken, which needn't be the lowest in the cell. Where hops were searched, it then settled, step by step, into any lower minimum that it reaches with its charge kept, either over less than 0.2 eV or, if that minimum is no hop away, by a way no higher than its lowest hop. The film wasn't annealed about it. At +1 it's the ion F⁻ at the chosen O's site, or within 2.5 Å of it. At −1, r²SCAN searched for a form that traps two further electrons on metals, of which one lies within 4.2 Å of that site or of the ion. Where there is none, or the level (+1/−1) lies over the conduction edge, it's a shallow donor as far as this search shows, and any such trap is at most metastable. Its starts had the ion at or beside its site, so that form and level are for an ion that has had no time to diffuse away. Parting into a neutral vacancy and a distant ion is often lower, and is estimated apart, where both were calculated. That adds the vacancy's formation energy to that of the added ion that is its cell's lowest in r²SCAN, with no interaction or barrier. Charge 0 wasn't searched, since all three traps of one electron that we tested gave it to the band in a larger cell. A hop moves the defect by over 1.5 Å, or changes which anions are bonded to each other. It keeps its charge all the way, and in r²SCAN has a barrier back of at least 0.15 eV. Ways on which the charge leaves for a band weren't aimed at, and don't count. A move of under 2.5 Å counts only if the ion both loses a metal and gains one. Changing places with an O was hardly searched. A hop may only cross the void that it's in, and leaving that can take several times as much, so the lowest doesn't show how mobile it is. Its hops were aimed at places between the film's atoms. Most leave its own site vacant, though an O may move in. Those by way of a second vacancy, which may be far lower, weren't searched. A hop's barrier is r²SCAN's highest saddle over the start, with no zero-point energy or correction for images. Where it has several, those within 0.1 eV of that one were tested too, and some lower ones, as where its prefactor is large. Its rate adds the waiting time over any of them that lengthens the wait by a quarter or more in some method. An untested one may still be the slowest. A rate is along that one way, and counts no time in any minimum but the start. A hop's end may fall further. A single hop may be undone, so these aren't the activation energies of diffusion. Climbing-image nudged elastic bands (NEBs) ran towards the likeliest neighbouring minima. A saddle was sought at each hump, and any that converged was relaxed down both sides, until saddles, or NEBs with no hump, joined the two ends, or a few rounds had run. The lowest hops found are given, with each sort of end in turn. Rates are from harmonic transition-state theory with quantum modes and no thermal expansion, times Skodje and Truhlar's tunnelling factor for a parabolic barrier. A prefactor is one saddle's rate divided by exp(−barrier/kT), so it includes the zero-point energy, which the barrier leaves out. Every method's rate has r²SCAN's prefactor, in which any other mode within 15 cm⁻¹ of zero counts as 15. The modes are the whole cell's, at the lower cutoff. Structures and charges are r²SCAN's. A way that was still unjoined after a few rounds of NEBs was dropped, unless those put it under every joined hop, in which case more were run. In, Ga and Zn count as bonded to O, F or N within 2.65, 2.35 and 2.5 Å, and to Cl within 0.35 more. Two anions are bonded within 2.1 Å, or 2.3 with Cl. A metal's count of O leaves out an added O₂. Its bond to O is broken or made if it passes that length by 0.15 Å on both sides.", "film's_making": "The film is modelled by 7 cubic, periodic and stoichiometric cells of 162 atoms, with no surface and no hydrogen of their own. A learned potential cooled each from a melt, at 10 K/ps from 1,900 to 700 K, at no pressure. 3 more of this film's cells were dropped for beginning to crystallise. r²SCAN relaxed the cells to zero pressure, though a cube keeps a shear stress of about 1 GPa, and aged them: it put a vacancy (neutral, and +2) or a proton at each O, or a hydride beside each metal atom, relaxed, undid that and relaxed again, and kept any form that was over 0.04 eV lower with no O–O or metal–metal bond. A wider search can still find lower ones. A sputtered or ALD film isn't made so, and its structure may differ.", "known_errors": "At 14 sites of seven such defects in two compositions, r²SCAN's search was repeated with about twice the starts and paths. Two, of F and Cl in an O's place, found lower starts and hadn't ended. Of the others' 14 lowest barriers, eight stayed within 0.05 eV, and six fell, by 3 to 23%, so a lower hop is often missed. Converged again in cells four times as large, in r²SCAN at the lower cutoff, 13 barriers moved by 0.06 eV (root mean square; 4% of their mean), and one of them by about 20%. Another, which moves 26 atoms, didn't converge there. At the same structures, 94 r²SCAN barriers, none of them O₂'s, differed in VASP by 0.05 eV (root mean square; 4% of their mean), and the oxide ion's by 9%. Against the RPA at the same structures, 131 barriers of F, Cl, N₂ and the oxide ion differed by 8% in r²SCAN, 4% in HSE06, 5% in DD-PBE0 and 14% in HISS (root mean squares, over their mean of 1.3 eV). These defects' prefactors weren't tested, and nor was the harmonic approximation.", "lab_check": "We know of no measured barrier or rate that is surely this defect's, so these values are unchecked.", "cell": {"atoms": "In24 Ga12 Zn36 O90", "side_Å": 12.71, "film's_density_g/cm³": 6.06}, "site": "cell 5, site 154 (In3Zn), an O that was chosen at random, apart from its cell's others", "charges": [{"charge": "+1", "start": {"it_is": "a fluoride ion", "its_anions": [{"atom": "F", "its_metals_(and_how_many_O_each_has)": "In at 2.15 Å (5 O), In at 2.19 Å (5 O), In at 2.43 Å (5 O)", "Bader_charge_e": -0.81}]}, "search": "18 relaxations at neighbouring places, 18 NEBs and 19 saddles, some of which may be the same", "hops": [{"hop": "F moves to another place", "its_move_Å": 3.55, "its_metals": {"kept": "In", "lost": "In2", "gained": "Zn"}, "from_its_site_at_the_start_and_the_end_Å": [0.2, 3.4], "an_O_ends_within_1_Å_of_where_it_was": false, "saddles_on_the_way": 1, "film's_change": {"furthest_move": "F by 3.55 Å", "move_over_0.5_Å": "1 F and 1 O", "bonds_broken": "1 In–O"}, "saddle": {"its_unstable_mode_moves_most": "F", "its_anions": [{"atom": "F", "its_metals_(and_how_many_O_each_has)": "Zn at 2.08 Å (4 O), In at 2.19 Å (5 O), Zn at 2.39 Å (3 O)", "Bader_charge_e": -0.8}], "atoms_within_3.5_Å_of_the_moving_F_xyz": "F 0.00 0.00 0.00; Zn -1.25 0.23 1.65; In 0.73 -0.89 -1.86; Zn 1.07 1.75 1.22; O 0.82 0.14 2.24; O -2.45 -0.14 -0.11; O 2.30 -0.91 -0.24; O -0.30 0.88 -2.39; Ga -2.03 1.04 -1.66; In 1.55 -1.81 1.52; O -1.06 -2.03 -2.03; In -2.36 -2.29 -0.28; O -2.20 2.49 -0.43", "imaginary_wavenumber_cm⁻¹": 154}, "end": {"it_is": "a fluoride ion", "its_anions": [{"atom": "F", "its_metals_(and_how_many_O_each_has)": "Zn at 1.93 Å (3 O), In at 2.27 Å (4 O)", "Bader_charge_e": -0.8}]}, "end_over_the_start_eV": {"r²SCAN": 1.17, "HSE06": 1.14, "DD-PBE0": 1.16, "HISS": 1.28, "HSE06, relaxed": 1.14}, "barrier_eV": {"r²SCAN": 1.6, "HSE06": 1.6, "DD-PBE0": 1.61, "HISS": 1.71, "HSE06, relaxed": 1.59}, "barrier's_range_across_methods": {"eV": 0.12, "percent_of_their_mean": 7}, "zero-point_change_eV": -0.01, "rates": {"100 °C": {"prefactor_THz": 6.5, "log10_of_the_rate_per_second": {"r²SCAN": -8.8, "HSE06": -8.8, "DD-PBE0": -9.0, "HISS": -10.3, "HSE06, relaxed": -8.7}, "range_in_decades": 1.6}, "250 °C": {"prefactor_THz": 6.5, "log10_of_the_rate_per_second": {"r²SCAN": -2.6, "HSE06": -2.6, "DD-PBE0": -2.7, "HISS": -3.7, "HSE06, relaxed": -2.5}, "range_in_decades": 1.1}, "400 °C": {"prefactor_THz": 6.5, "log10_of_the_rate_per_second": {"r²SCAN": 0.8, "HSE06": 0.8, "DD-PBE0": 0.7, "HISS": 0.0, "HSE06, relaxed": 0.9}, "range_in_decades": 0.9}}}], "barriers_of_the_other_hops_that_were_found,_in_r²SCAN_at_the_lower_cutoff_eV": [1.65, 2.37, 2.45, 2.78]}], "note_on_the_runs": "A run of rough relaxations has up to four, with the time of all and the steps of the longest.", "run_times": ["rough r²SCAN relaxations of a search, in our DFT code, 5 runs (162 atoms): 445 to 738 s each on 4 vCPUs (AMD EPYC, AMD EPYC 9755, Intel Xeon).", "rough r²SCAN bands, with their saddles and descents, in our DFT code, 18 runs (162 atoms): 407 to 2,492 s each on 4 vCPUs (AMD EPYC, AMD EPYC 9755, Intel Xeon).", "r²SCAN saddle search and single point, in our DFT code (162 atoms): 195 s on 8 vCPUs (AMD EPYC).", "single points in HSE06, DD-PBE0, HISS, with the search for lower states, in our DFT code, 2 runs (162 atoms): 40 to 56 s each on one H100.", "HSE06 saddle search and single point, in our DFT code (162 atoms): 34 s on one H100.", "r²SCAN relaxation and single point, in our DFT code (162 atoms): 509 s on 8 vCPUs (Intel Xeon).", "HSE06 relaxation and single point, in our DFT code (162 atoms): 27 s on one H100.", "the whole cell's rough r²SCAN force constants, by finite differences, in our DFT code, 2 runs (162 atoms): 195 to 202 s each on one H100."]}